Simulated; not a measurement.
{"series": "Vacancies, alone or with a guest, diffusing along the Σ5 (210)[001] symmetric tilt boundary of ZrN (rock salt)", "what_changes": "the moving element", "about": "These values are gathered from the members' own records, and the series may have further members that aren't given here. A pair of members is compared in the methods that have both. The methods disagree on it if two put it in opposite orders, each by more than any stated margin, and it's otherwise too close to tell if one is within that margin. Signs are counted likewise. A percentage is null where the mean size is within the margin. Agreement between methods doesn't show that they're right.", "quantities": [{"quantity": "migration barrier in the easiest direction, in eV", "methods_and_checks": ["r²SCAN forms and saddles in the DFT code, from a learned potential's search, with the other methods as single points on those structures, scaled to their own lattices. They're at 0 K, with one defect in a small periodic cell. Each migration barrier counts from the lowest state in its own cell, so a boundary that binds the mover can have a higher one than the crystal and still carry more. A migration barrier leaves out the cost of forming the defect. No antisites were sought. Too few measurements could be compared to pass or fail our migration barriers in conducting compounds. The mean error of r²SCAN was 1.56 eV for 3 loosely measured activation energies of guests in films of TiN (205% of their size, with all of ours too high). Such measurements disagree widely, and a film may have open gaps between its grains."], "members": [{"member": "the N vacancy", "r²SCAN": 2.15, "PBEsol": 2.06, "RPBE": 1.88}, {"member": "O in place of N, with one N vacancy", "r²SCAN": 2.13, "PBEsol": 2.05, "RPBE": 1.88}], "agreement": {"margin": 0.05, "all methods": {"on_each_member's_sign": {"agree": 2, "disagree": 0}, "on_each_pair's_order": {"agree": 0, "disagree": 0, "too_close_to_tell": 1}}, "PBEsol against r²SCAN": {"on_each_member's_sign": {"agree": 2, "disagree": 0}, "on_each_pair's_order": {"agree": 0, "disagree": 0, "too_close_to_tell": 1}, "mean_difference": -0.085, "mean_absolute_difference_as_percent_of_the_mean_size": 4.0, "mean_absolute_difference_in_changes_between_members_as_percent_of_their_mean_size": null}, "RPBE against r²SCAN": {"on_each_member's_sign": {"agree": 2, "disagree": 0}, "on_each_pair's_order": {"agree": 0, "disagree": 0, "too_close_to_tell": 1}, "mean_difference": -0.26, "mean_absolute_difference_as_percent_of_the_mean_size": 12.1, "mean_absolute_difference_in_changes_between_members_as_percent_of_their_mean_size": null}}}, {"quantity": "segregation energy of the lowest state, in eV (negative where it's bound)", "methods_and_checks": ["r²SCAN forms and saddles in the DFT code, from a learned potential's search, with the other methods as single points on those structures, scaled to their own lattices. They're at 0 K, with one defect in a small periodic cell. Each migration barrier counts from the lowest state in its own cell, so a boundary that binds the mover can have a higher one than the crystal and still carry more. A migration barrier leaves out the cost of forming the defect. No antisites were sought. Too few measurements could be compared to pass or fail our migration barriers in conducting compounds. The mean error of r²SCAN was 1.56 eV for 3 loosely measured activation energies of guests in films of TiN (205% of their size, with all of ours too high). Such measurements disagree widely, and a film may have open gaps between its grains."], "members": [{"member": "the N vacancy", "r²SCAN": 0.05, "PBEsol": 0.12, "RPBE": 0.22}, {"member": "O in place of N, with one N vacancy", "r²SCAN": -0.38, "PBEsol": -0.33, "RPBE": -0.18}], "agreement": {"margin": 0.05, "all methods": {"on_each_member's_sign": {"agree": 1, "disagree": 0, "too_close_to_tell": 1}, "on_each_pair's_order": {"agree": 1, "disagree": 0}}, "PBEsol against r²SCAN": {"on_each_member's_sign": {"agree": 1, "disagree": 0, "too_close_to_tell": 1}, "on_each_pair's_order": {"agree": 1, "disagree": 0}, "mean_difference": 0.06, "mean_absolute_difference_as_percent_of_the_mean_size": 27.9, "mean_absolute_difference_in_changes_between_members_as_percent_of_their_mean_size": 4.7}, "RPBE against r²SCAN": {"on_each_member's_sign": {"agree": 1, "disagree": 0, "too_close_to_tell": 1}, "on_each_pair's_order": {"agree": 1, "disagree": 0}, "mean_difference": 0.185, "mean_absolute_difference_as_percent_of_the_mean_size": 86.0, "mean_absolute_difference_in_changes_between_members_as_percent_of_their_mean_size": 7.0}}}, {"quantity": "migration barrier in the easiest direction less the perfect crystal's, in eV", "methods_and_checks": ["r²SCAN forms and saddles in the DFT code, from a learned potential's search, with the other methods as single points on those structures, scaled to their own lattices. They're at 0 K, with one defect in a small periodic cell. Each migration barrier counts from the lowest state in its own cell, so a boundary that binds the mover can have a higher one than the crystal and still carry more. A migration barrier leaves out the cost of forming the defect. No antisites were sought. Too few measurements could be compared to pass or fail our migration barriers in conducting compounds. The mean error of r²SCAN was 1.56 eV for 3 loosely measured activation energies of guests in films of TiN (205% of their size, with all of ours too high). Such measurements disagree widely, and a film may have open gaps between its grains."], "members": [{"member": "the N vacancy", "r²SCAN": -1.36, "PBEsol": -1.56, "RPBE": -1.34}, {"member": "O in place of N, with one N vacancy", "r²SCAN": -0.95, "PBEsol": -1.15, "RPBE": -0.95}], "agreement": {"margin": 0.05, "all methods": {"on_each_member's_sign": {"agree": 2, "disagree": 0}, "on_each_pair's_order": {"agree": 1, "disagree": 0}}, "PBEsol against r²SCAN": {"on_each_member's_sign": {"agree": 2, "disagree": 0}, "on_each_pair's_order": {"agree": 1, "disagree": 0}, "mean_difference": -0.2, "mean_absolute_difference_as_percent_of_the_mean_size": 17.3, "mean_absolute_difference_in_changes_between_members_as_percent_of_their_mean_size": 0.0}, "RPBE against r²SCAN": {"on_each_member's_sign": {"agree": 2, "disagree": 0}, "on_each_pair's_order": {"agree": 1, "disagree": 0}, "mean_difference": 0.01, "mean_absolute_difference_as_percent_of_the_mean_size": 0.9, "mean_absolute_difference_in_changes_between_members_as_percent_of_their_mean_size": 4.9}}}, {"quantity": "activation energy of that mover's dilute flux in the easiest direction less the perfect crystal's, in eV (with the segregation energy counted)", "methods_and_checks": ["r²SCAN forms and saddles in the DFT code, from a learned potential's search, with the other methods as single points on those structures, scaled to their own lattices. They're at 0 K, with one defect in a small periodic cell. Each migration barrier counts from the lowest state in its own cell, so a boundary that binds the mover can have a higher one than the crystal and still carry more. A migration barrier leaves out the cost of forming the defect. No antisites were sought. Too few measurements could be compared to pass or fail our migration barriers in conducting compounds. The mean error of r²SCAN was 1.56 eV for 3 loosely measured activation energies of guests in films of TiN (205% of their size, with all of ours too high). Such measurements disagree widely, and a film may have open gaps between its grains."], "members": [{"member": "the N vacancy", "r²SCAN": -1.31, "PBEsol": -1.44, "RPBE": -1.12}, {"member": "O in place of N, with one N vacancy", "r²SCAN": -1.34, "PBEsol": -1.48, "RPBE": -1.12}], "agreement": {"margin": 0.05, "all methods": {"on_each_member's_sign": {"agree": 2, "disagree": 0}, "on_each_pair's_order": {"agree": 0, "disagree": 0, "too_close_to_tell": 1}}, "PBEsol against r²SCAN": {"on_each_member's_sign": {"agree": 2, "disagree": 0}, "on_each_pair's_order": {"agree": 0, "disagree": 0, "too_close_to_tell": 1}, "mean_difference": -0.135, "mean_absolute_difference_as_percent_of_the_mean_size": 10.2, "mean_absolute_difference_in_changes_between_members_as_percent_of_their_mean_size": null}, "RPBE against r²SCAN": {"on_each_member's_sign": {"agree": 2, "disagree": 0}, "on_each_pair's_order": {"agree": 0, "disagree": 0, "too_close_to_tell": 1}, "mean_difference": 0.205, "mean_absolute_difference_as_percent_of_the_mean_size": 15.5, "mean_absolute_difference_in_changes_between_members_as_percent_of_their_mean_size": null}}}]}